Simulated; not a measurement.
{"material": "Pnma YScO₃(100) on F-43m AlP(110)", "family": "junctions of semiconductors and insulators", "design": {"substrate": "AlP", "film": "YScO3", "fit": 1}, "method": "One abrupt interface between two stoichiometric slabs in vacuum, at 0 K, with the film strained to the substrate. Indices are on the axes of each space group's standard setting. Each crystal was relaxed beforehand in r²SCAN+rVV10 in VASP. The learned potential PET-MAD ranked its faces and endings, and with D3 chose the arrangement, and but for magnetic metals and some other magnets set the film's thinning and inner displacements and each slab's far face, which DFT holds as they are. r²SCAN+rVV10 in our DFT code (PAW, 480 eV, dipole correction) relaxed up to 6 Å on each side of the interface, and the same atoms of each slab alone, for up to three pairs of endings. The values are those of the pair with the highest work of separation less the cost of its two cuts, which is the potential's less what the bare slabs gain in DFT. Band edges are those of the unstrained bulk crystals in HSE06, plus any spin–orbit shift from r²SCAN in VASP, lined up by the atoms' potentials in each slab's middle, and followed to the interface along any field there.", "check_against_measurements": {"summary": "The valence offsets were compared with published measurements on 103 pairs, whatever face was measured, and the conduction offsets on 40, many of them derived from measured gaps. They were 0.91 and 0.93 eV off (root mean square). Half of the valence offsets were within 0.38 eV, but 19 missed by over 1 eV, and the worst by 3.9 eV. Sorted afterwards, those with a face that is said to be made neutral by a partly filled plane, or with a warning of a field, did no better than predicting no change, and those with a gap of over 6 eV were about 1.2 eV off. The work and the dipole are unchecked. About a fifth of the library was added after this comparison: most of its magnets, ordered alloys and semimetals, every crystal of over 24 atoms, and those with Pr, Nd or a noble gas.", "properties": {"valence offset": {"bar": "missed, with a mean error in a change of 0.92 eV, against a bar of 0.35 and 1.76 for predicting no change", "least_change_taken_as_resolved": "0.95 eV"}, "conduction offset": {"bar": "missed, with a mean error in a change of 0.70 eV, against a bar of 0.35 and 1.42 for predicting no change", "least_change_taken_as_resolved": "0.95 eV"}}}, "known_limit": "Our DFT code often warns that a k-mesh, which is shifted off Γ, lacks the crystal's symmetry. For 107 bulk crystals with that warning, the HSE06 gaps were within 0.1 eV of VASP's. Its effect on the slabs is untested.", "warnings": ["Nothing tests how far the two crystals would react in time, or whether this interface could be grown. Other faces, endings or oxygen contents can give very different values."], "substrate": {"formula": "AlP", "space_group": "F-43m", "lattice_lengths_A": [5.464, 5.464, 5.464], "face": "(110)", "cells_in_the_ending": 1, "outer_planes_before_relaxing": "AlP, AlP at 1.9 Å", "on_the_relaxed_bare_face": "each element's outermost atom lies at a depth of 0.0 Å for P and 0.6 Å for Al", "hse06_gap_eV": 2.27, "r2scan_rvv10_gap_without_spin_orbit_coupling_eV": 1.86, "spin_orbit_coupling_included": false, "bare_ionisation_energy_eV": 6.28, "bare_electron_affinity_eV": 4.02}, "film": {"formula": "YScO3", "space_group": "Pnma", "lattice_lengths_A": [5.715, 7.888, 5.417], "face": "(100)", "cells_in_the_ending": 1, "outer_planes_before_relaxing": "O₂, YO at 0.8 Å, Sc₂ at 1.1 Å, YO at 1.4 Å", "on_the_relaxed_bare_face": "each element's outermost atom lies at a depth of 0.0 Å for O, 0.7 Å for Y and 0.9 Å for Sc", "note": "The lattice lengths are the unstrained crystal's, and the bare levels the strained film's.", "hse06_gap_eV": 6.3, "r2scan_rvv10_gap_without_spin_orbit_coupling_eV": 5.03, "spin_orbit_coupling_included": true, "bare_ionisation_energy_eV": 7.14, "bare_electron_affinity_eV": 0.84}, "fit": "1 cell of YScO₃(100) on 2 of AlP(110), with [001] along [001], in 42.2 Å² and 110 atoms; the film is strained by +0.9% and −2.1% in the plane and +0.5% along its normal", "values": {"valence_offset_eV": -2.14, "conduction_offset_eV": 1.9, "work_of_separation_J_per_m2": 1.99, "shortest_distance_across_A": 1.79, "interface_dipole_eV": -1.28, "alignment": "straddling (type I), with the lower conduction edge in AlP and the higher valence edge in AlP"}, "standard_errors": {}, "definitions": {"valence_offset_eV": "The film's valence edge less the substrate's.", "conduction_offset_eV": "The film's conduction edge less the substrate's.", "work_of_separation_J_per_m2": "The energy to part the interface into two relaxed slabs, with the film still strained.", "shortest_distance_across_A": "The shortest distance between an atom of the substrate and one of the film.", "interface_dipole_eV": "How far joining raises the film's levels against the substrate's, from where a common vacuum level puts them."}, "search": ["the learned potential PET-MAD, with D3's dispersion, relaxed 32 placings, and has a work of separation of 2.04 J/m² for this one", "AlP ends, before relaxing and in one cell of its face, in AlP, AlP at 1.9 Å", "YScO₃ ends, before relaxing and in one cell of its face, in O₂, YO at 0.8 Å, Sc₂ at 1.1 Å, YO at 1.4 Å"], "other_endings": [], "bonding": "shortest distance across 1.79 Å (O–Al, the film's atom first); contacts within 1.17 times their covalent radii and 0.7 Å of both atoms' shortest: O–Al 4.7 per nm² at 1.79 Å, Y–P 4.7 per nm² at 2.77–3.25 Å", "structure": {"cell_A": [[0.0, 5.464, 0.0], [-7.727, 0.0, 0.0], [0.0, 0.0, 51.2]], "symbols": "Al P Al P Al P Al P Al P Al P Al P Al P Al P Al P Al P Al P Al P Al P Al P Al P Al P Al P Al P Al P O O Y O Sc Sc O Y O O O O Y O Sc Sc O Y O O O O Y O Sc Sc O Y O O O O Y O Sc Sc O Y O O O O Y O Sc Sc O Y O O O O Y O Sc Sc O Y O O O O Y O Sc Sc O Y O O", "substrate_atoms": 40, "positions_from_the_learned_potential_A": [[-1.94, 2.33, 7.19], [-3.87, 1.22, 6.58], [-3.86, 0.0, 8.61], [-1.93, 4.1, 8.7], [-1.93, 2.72, 10.64], [-3.86, 1.34, 10.6], [-3.86, 0.0, 12.55], [-1.93, 4.1, 12.55], [-1.93, 2.73, 14.48], [-3.86, 1.37, 14.48], [-3.86, 0.0, 16.41], [-1.93, 4.1, 16.41], [-1.93, 2.73, 18.34], [-3.86, 1.37, 18.34], [-3.87, 5.46, 20.27], [-1.93, 4.11, 20.24], [-1.93, 2.73, 22.14], [-3.87, 1.37, 22.19], [-3.75, 5.4, 24.05], [-1.93, 3.93, 24.1], [-5.8, 2.33, 7.19], [-0.0, 1.22, 6.58], [-0.0, 0.0, 8.61], [-5.8, 4.1, 8.7], [-5.79, 2.72, 10.64], [-7.73, 1.34, 10.6], [0.0, 0.0, 12.55], [-5.8, 4.1, 12.55], [-5.8, 2.73, 14.48], [0.0, 1.37, 14.48], [0.0, 0.0, 16.41], [-5.8, 4.1, 16.41], [-5.8, 2.73, 18.34], [0.0, 1.37, 18.34], [-7.71, 5.46, 20.27], [-5.8, 4.08, 20.29], [-5.8, 2.74, 22.25], [-7.72, 1.37, 22.19], [-0.12, 5.4, 24.05], [-5.8, 4.08, 24.21], [-4.01, 4.6, 44.62], [-7.58, 4.6, 44.61], [-1.93, 5.25, 43.94], [-5.79, 2.02, 44.21], [-7.61, 2.79, 43.75], [-3.98, 2.79, 43.75], [-1.93, 3.13, 43.59], [-5.79, 5.43, 43.59], [-3.35, 1.02, 42.66], [-0.51, 1.02, 42.66], [-4.35, 3.63, 41.99], [-7.24, 3.63, 41.99], [-1.93, 2.48, 41.33], [-5.8, 0.62, 41.32], [-7.71, 5.38, 40.95], [-3.88, 5.38, 40.95], [-1.93, 4.66, 40.69], [-5.79, 2.71, 40.56], [-3.35, 1.57, 39.81], [-0.51, 1.57, 39.81], [-4.38, 4.31, 39.18], [-7.23, 4.32, 39.18], [-1.92, 5.43, 38.45], [-5.79, 1.9, 38.41], [-7.73, 2.61, 38.08], [-3.86, 2.61, 38.08], [-1.93, 3.32, 37.75], [-5.8, 5.26, 37.71], [-3.35, 0.91, 36.98], [-0.49, 0.91, 36.98], [-4.36, 3.64, 36.3], [-7.21, 3.65, 36.31], [-1.94, 2.53, 35.58], [-5.8, 0.59, 35.54], [-7.72, 5.35, 35.21], [-3.86, 5.34, 35.21], [-1.93, 4.64, 34.88], [-5.79, 2.7, 34.84], [-3.37, 1.58, 34.11], [-0.51, 1.58, 34.11], [-4.38, 4.31, 33.44], [-7.23, 4.32, 33.43], [-1.92, 5.43, 32.7], [-5.79, 1.9, 32.67], [-7.73, 2.61, 32.34], [-3.86, 2.61, 32.34], [-1.93, 3.32, 32.0], [-5.8, 5.26, 31.97], [-3.35, 0.91, 31.24], [-0.49, 0.91, 31.24], [-4.37, 3.63, 30.58], [-7.22, 3.64, 30.58], [-1.93, 2.56, 29.72], [-5.79, 0.56, 29.75], [-0.01, 5.34, 29.53], [-3.85, 5.34, 29.54], [-1.93, 4.71, 29.23], [-5.79, 2.71, 29.12], [-3.42, 1.51, 28.35], [-0.43, 1.51, 28.35], [-4.33, 4.26, 27.76], [-7.25, 4.26, 27.76], [-1.93, 5.37, 27.03], [-5.79, 2.07, 26.97], [-0.07, 2.59, 26.61], [-3.79, 2.59, 26.6], [-1.93, 3.19, 26.95], [-5.79, 5.43, 26.62], [-3.66, 0.74, 25.65], [-0.21, 0.74, 25.65]], "relaxed_positions_A": [[-1.94, 2.33, 7.19], [-3.87, 1.22, 6.58], [-3.86, 0.0, 8.61], [-1.93, 4.1, 8.7], [-1.93, 2.72, 10.64], [-3.86, 1.34, 10.6], [-3.86, 0.0, 12.55], [-1.93, 4.1, 12.55], [-1.93, 2.73, 14.48], [-3.86, 1.37, 14.48], [-3.86, 0.0, 16.41], [-1.93, 4.1, 16.41], [-1.93, 2.73, 18.34], [-3.86, 1.37, 18.34], [-3.87, 5.46, 20.27], [-1.93, 4.11, 20.26], [-1.93, 2.72, 22.17], [-3.87, 1.37, 22.21], [-3.75, 5.4, 24.08], [-1.93, 3.92, 24.16], [-5.8, 2.33, 7.19], [-0.0, 1.22, 6.58], [-0.0, 0.0, 8.61], [-5.8, 4.1, 8.7], [-5.79, 2.72, 10.64], [-7.73, 1.34, 10.6], [0.0, 0.0, 12.55], [-5.8, 4.1, 12.55], [-5.8, 2.73, 14.48], [0.0, 1.37, 14.48], [0.0, 0.0, 16.41], [-5.8, 4.1, 16.41], [-5.8, 2.73, 18.34], [0.0, 1.37, 18.34], [-7.72, 5.46, 20.27], [-5.8, 4.08, 20.3], [-5.8, 2.74, 22.26], [-7.72, 1.37, 22.21], [-0.11, 5.4, 24.08], [-5.79, 4.06, 24.24], [-4.01, 4.62, 44.63], [-7.58, 4.62, 44.62], [-1.93, 5.27, 43.95], [-5.79, 2.03, 44.22], [-7.61, 2.81, 43.76], [-3.98, 2.81, 43.76], [-1.93, 3.14, 43.6], [-5.79, 5.44, 43.6], [-3.35, 1.03, 42.67], [-0.51, 1.03, 42.67], [-4.35, 3.65, 42.0], [-7.24, 3.65, 42.0], [-1.93, 2.49, 41.34], [-5.8, 0.63, 41.33], [-7.71, 5.39, 40.96], [-3.88, 5.39, 40.96], [-1.93, 4.67, 40.71], [-5.79, 2.72, 40.57], [-3.35, 1.58, 39.83], [-0.51, 1.58, 39.83], [-4.38, 4.33, 39.19], [-7.23, 4.33, 39.19], [-1.92, 5.44, 38.46], [-5.79, 1.92, 38.43], [-7.73, 2.63, 38.09], [-3.86, 2.63, 38.09], [-1.93, 3.34, 37.76], [-5.8, 5.27, 37.72], [-3.35, 0.93, 36.99], [-0.49, 0.93, 37.0], [-4.36, 3.66, 36.32], [-7.21, 3.66, 36.32], [-1.94, 2.54, 35.59], [-5.8, 0.61, 35.55], [-7.72, 5.36, 35.22], [-3.86, 5.36, 35.22], [-1.93, 4.65, 34.89], [-5.79, 2.72, 34.85], [-3.37, 1.6, 34.13], [-0.51, 1.6, 34.12], [-4.38, 4.33, 33.45], [-7.23, 4.33, 33.44], [-1.92, 5.44, 32.71], [-5.79, 1.92, 32.68], [-7.73, 2.63, 32.35], [-3.86, 2.63, 32.35], [-1.93, 3.34, 32.02], [-5.8, 5.27, 31.98], [-3.35, 0.93, 31.25], [-0.49, 0.93, 31.25], [-4.38, 3.65, 30.6], [-7.21, 3.65, 30.6], [-1.93, 2.57, 29.71], [-5.79, 0.58, 29.77], [-0.01, 5.35, 29.55], [-3.85, 5.35, 29.55], [-1.93, 4.73, 29.26], [-5.79, 2.73, 29.12], [-3.43, 1.51, 28.35], [-0.43, 1.51, 28.36], [-4.33, 4.26, 27.78], [-7.26, 4.26, 27.78], [-1.93, 5.39, 27.06], [-5.79, 2.1, 26.98], [-0.07, 2.62, 26.59], [-3.79, 2.62, 26.59], [-1.93, 3.19, 27.02], [-5.79, 5.46, 26.64], [-3.66, 0.75, 25.67], [-0.2, 0.75, 25.68]], "largest_force_eV_per_A": 0.075}, "run_times": ["structure search with the learned potential PET-MAD and D3 (110 atoms): 284 s on 16 vCPUs (AMD EPYC).", "r²SCAN+rVV10 potentials and edges of a bulk crystal in our DFT code, 2 runs (2 to 20 atoms): 12 to 13 s each on 16 vCPUs (AMD EPYC).", "HSE06 band edges of a bulk crystal in our DFT code (2 atoms): 4 s on 16 vCPUs (AMD EPYC).", "HSE06 band edges of a bulk crystal in our DFT code (20 atoms): 14 s on 60 vCPUs (AMD EPYC).", "r²SCAN+rVV10 relaxation of a slab in our DFT code, 3 runs (40 to 110 atoms): 26 to 220 s each on 16 vCPUs (AMD EPYC, Intel Xeon).", "r²SCAN+rVV10 single point of a slab in our DFT code, 3 runs (40 to 110 atoms): 16 to 119 s each on 16 vCPUs (AMD EPYC, Intel Xeon)."]}